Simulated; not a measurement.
{"series": "Ordered monolayers: R = octadecyl; bare Ir(111); 5.24 molecules per nm²", "what_changes": "the head", "about": "These values are gathered from the members' own records, and the series may have further members that aren't given here. A pair of members is compared in the methods that have both. The methods disagree on it if two put it in opposite orders, each by more than any stated margin, and it's otherwise too close to tell if one is within that margin. Signs are counted likewise. A percentage is null where the mean size is within the margin. Agreement between methods doesn't show that they're right.", "quantities": [{"quantity": "the energy of the equation, per molecule, in eV"}, {"quantity": "the change of work function, in eV", "methods_and_checks": ["Plane-wave PAW DFT in VASP 6.6.1, at 0 K with no vibrations. rev-vdW-DF2 relaxed the structures, and r²SCAN+rVV10, optB88-vdW and BEEF-vdW are single points on those. These calculations missed our marks against measured monolayers, as their changes of work function are off by 69 to 87%, mostly too negative, and their energies are unchecked. A second, harder search of 55 random layers found a packing over 0.1 eV lower for 3 of them, by up to 0.3 eV (16%). It moved their changes of work function, which depend strongly on the packing, by about 0.14 eV (12%) on average, and by up to 1.6 eV."], "members": [{"member": "R–COOH → RCOO* + ½ H₂", "rev-vdW-DF2": -2.41, "r²SCAN+rVV10": -2.4, "optB88-vdW": -2.33, "BEEF-vdW": -2.22}, {"member": "R–C≡CH → RCC* + ½ H₂", "rev-vdW-DF2": -2.63, "r²SCAN+rVV10": -2.68, "optB88-vdW": -2.57, "BEEF-vdW": -2.47}, {"member": "R–NH₂ → RNH₂*", "rev-vdW-DF2": -3.67, "r²SCAN+rVV10": -3.72, "optB88-vdW": -3.66, "BEEF-vdW": -3.6}, {"member": "R–OH → RO* + ½ H₂", "rev-vdW-DF2": -1.24, "optB88-vdW": -1.17, "BEEF-vdW": -1.02}, {"member": "R–PO(OH)₂ → RPO₃* + H₂", "rev-vdW-DF2": -2.06, "r²SCAN+rVV10": -1.93, "optB88-vdW": -1.97, "BEEF-vdW": -1.82}, {"member": "R–PO(OH)₂ → RPO₃H* + ½ H₂", "rev-vdW-DF2": -2.73, "r²SCAN+rVV10": -2.69, "optB88-vdW": -2.66, "BEEF-vdW": -2.54}, {"member": "R–SH → RS* + ½ H₂", "rev-vdW-DF2": -2.33, "r²SCAN+rVV10": -2.32, "optB88-vdW": -2.28, "BEEF-vdW": -2.16}, {"member": "R–SO₃H → RSO₃* + ½ H₂", "rev-vdW-DF2": -3.49, "r²SCAN+rVV10": -3.48, "optB88-vdW": -3.42, "BEEF-vdW": -3.28}]}]}